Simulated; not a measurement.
{"property": "how strain changes a point defect's energies", "host": "β-Si3N4", "formula": "Si3N4", "defect": "Zr on a site of Si", "symbol": "Zr_Si", "method": "Plane-wave PAW DFT, in a supercell of 168 sites with one k-point away from Γ, Gaussian smearing of 0.01 eV and no symmetry, at 0 K and without vibrations, dispersion or spin–orbit coupling. Each charge starts from its own lowest site, structure and spin, which a search of many sites, rebonded shapes and random moves had found in r²SCAN and HSE06, without strain and with an older build. HSE06 relaxed the atoms to 0.005 eV/Å without strain, and to 0.01 at each strain of the series. DD-r²SCAN and r²SCAN each moved the atoms again, without strain. Each method has its own lattice and elastic constants, and its cutoff's middle is 510 eV in HSE06, 570 eV in DD-r²SCAN and 570 eV in r²SCAN. DD-r²SCAN is a dielectric-dependent global hybrid on r²SCAN, whose 24.8% of exact exchange is the inverse of r²SCAN's optical permittivity. Each relaxed cell was searched for lower electronic states, with an open shell's net spin held. A strained one starts from the unstrained structure and magnetic order, so another form may come lower under strain. Dipoles come from the stress less the perfect supercell's, averaged over the defect's own symmetry. Charged formation energies have Kumagai and Oba's correction, with r²SCAN's static permittivity and its slope in the strain. Their dipoles take the band edge's own slope, in place of the program's estimated offset.", "known_error": "Against measurements, and as a share of their mean size, HSE06 missed the volumes of 12 dopants in Si, Ge, GaAs and diamond by 20% on average, the pressure shifts of 16 levels in Si, Ge, GaAs and InP by 19%, and the traceless dipoles of 6 defects in Si and diamond by 26%, with every clear sign right. Most of those levels' shifts are largely the band's own. No other host was checked, and so no oxide or nitride.", "definitions": "Strain and stress are positive in tension. The conventional cell's a lies along x and its b in the plane of x and y, and tensors are listed as xx, yy, zz, yz, xz and xy. The elastic dipole is minus the formation energy's slope in the strain, with the atoms' chemical potentials fixed. The relaxation volume is that energy's slope in the pressure, where 1 Å³ is 6.24 meV/GPa. It's the crystal's change of volume at a fixed number of sites. An atom's listed neighbours are only its nearest, and may leave out bonds that are over about a tenth longer. A charged defect's values depend on where its electrons go, and have the Fermi level tied to the valence band's top unless they name the conduction band. Where a strain splits either edge, dipoles and slopes take its mean, while the series takes the highest valence state and the lowest conduction one. Under biaxial strain the crystal is a film on the named plane with a free face, and under uniaxial stress a bar along the named direction with free sides, both by linear elasticity. Slopes are for the printed orientation under each equivalent plane or direction. The series takes at each sign the one that lowers the energy most, as if the defect could turn. Each charge is oriented and turned by itself, so the difference of two charges' printed slopes needn't be a level's. The values hold only for the printed form and its copies under the host's symmetry. Any form on an unlike site or along an unlike bond wasn't strained, though it can lie close in energy and have slopes of the other sign.", "notes": ["By the search it can also take the charge -2, at which it wasn't strained.", "All the methods share a supercell and k-point that needn't have the host's symmetry. Where an unpaired electron has nearly equal orbitals to choose from, that can pick one or turn the dipole."], "host_crystal": {"space_group": "P6_3/m", "a_b_c_Å": {"HSE06": [7.598, 7.598, 2.903], "DD-r²SCAN": [7.566, 7.566, 2.892], "r²SCAN": [7.605, 7.605, 2.906]}, "volume_per_atom_Å3": {"HSE06": 10.36, "DD-r²SCAN": 10.24, "r²SCAN": 10.4}, "bulk_modulus_GPa": {"HSE06": 257, "DD-r²SCAN": 269, "r²SCAN": 254}, "elastic_constants_in_HSE06_GPa": {"C11": 439, "C12": 199, "C13": 116, "C33": 571, "C44": 109, "C66": 120}, "band_gap_eV": {"HSE06": 5.78, "DD-r²SCAN": 7.01, "r²SCAN": 4.99}, "gap_under_pressure_meV_per_GPa": {"HSE06": 13.8, "DD-r²SCAN": 14.1, "r²SCAN": 14.4}, "dipole_to_add_per_unit_charge_for_the_conduction_band_in_HSE06_eV": [-4.3, -4.3, 21.1, 0.0, 0.0, 0.0]}, "states": [{"charge": 0, "net_spin_μB": 0, "structure_in_HSE06": {"point_group_within_0.1_Å": "m", "in_words": "One Zr has 4 N at 1.99 to 2.01 Å, and lies 0.16 Å from a site of Si, which in the perfect crystal has 4 neighbours at a mean 1.73 Å. The host's other largest moves are N by 0.32 Å and N by 0.32 Å.", "nearest_atoms_Å": ["Zr 0.00 0.00 0.00", "N -0.11 0.99 -1.73", "N 1.48 -1.34 0.00", "N -0.11 0.99 1.73", "N -1.61 -1.21 0.00"]}, "Bader_charges_and_volumes_in_HSE06": "Zr +2.42 e and 11.1 Å³; the perfect host's N -2.39 e and 15.7 Å³; the perfect host's Si +3.19 e and 3.2 Å³", "elastic_dipole_eV": {"HSE06": [16.1, 19.8, 25.0, 0.0, 0.0, -3.2], "DD-r²SCAN": [16.8, 20.9, 26.3, 0.0, 0.0, -3.3], "r²SCAN": [16.2, 20.1, 25.3, 0.0, 0.0, -3.1]}, "relaxation_volume_Å3": {"HSE06": 12.6, "DD-r²SCAN": 12.6, "r²SCAN": 12.8}, "slopes_of_the_formation_energy": {"meV_per_%_of_biaxial_strain": {"(0 0 1)": {"HSE06": -257, "DD-r²SCAN": -271, "r²SCAN": -262}}, "meV_per_%_of_strain_under_uniaxial_stress": {"[1 0 0]": {"HSE06": -47, "DD-r²SCAN": -49, "r²SCAN": -48}, "[1 1 0]": {"HSE06": -48, "DD-r²SCAN": -52, "r²SCAN": -51}, "[0 1 0]": {"HSE06": -127, "DD-r²SCAN": -133, "r²SCAN": -128}}}}, {"charge": -1, "net_spin_μB": 1, "structure_in_HSE06": {"point_group_within_0.04_Å": "m", "in_words": "One Zr has 4 N at 2.02 to 2.12 Å, 1 N at 2.69 Å and 1 Si at 2.92 Å, and lies 0.32 Å from a site of Si, which in the perfect crystal has 4 neighbours at a mean 1.73 Å. The host's other largest moves are N by 0.39 Å, N by 0.39 Å and N by 0.30 Å. The largest moments, in μB, are 0.49 on Zr.", "nearest_atoms_Å": ["Zr 0.00 0.00 0.00", "N 0.64 0.63 -1.81", "N 0.64 0.63 1.81", "N -0.56 -1.96 0.01", "N -1.95 0.82 0.00", "N 2.16 -1.60 0.00", "Si 1.95 1.59 1.48"]}, "Bader_charges_and_volumes_in_HSE06": "Zr +2.09 e and 12.2 Å³", "elastic_dipole_eV": {"HSE06": [16.4, 23.3, 29.4, 0.0, 0.0, 4.9], "DD-r²SCAN": [17.3, 24.4, 31.0, 0.0, 0.0, 5.0], "r²SCAN": [16.8, 23.8, 29.4, 0.0, 0.0, 4.9]}, "relaxation_volume_Å3": {"HSE06": 14.2, "DD-r²SCAN": 14.3, "r²SCAN": 14.6}, "relaxation_volume_with_the_Fermi_level_at_the_conduction_band_Å3": {"HSE06": 12.0, "DD-r²SCAN": 12.0, "r²SCAN": 12.3}, "slopes_of_the_formation_energy": {"meV_per_%_of_biaxial_strain": {"(0 0 1)": {"HSE06": -277, "DD-r²SCAN": -292, "r²SCAN": -289}}, "meV_per_%_of_strain_under_uniaxial_stress": {"[1 0 0]": {"HSE06": -30, "DD-r²SCAN": -33, "r²SCAN": -34}, "[1 1 0]": {"HSE06": -165, "DD-r²SCAN": -172, "r²SCAN": -168}, "[0 1 0]": {"HSE06": -45, "DD-r²SCAN": -48, "r²SCAN": -48}}}}], "levels": [{"transition": "(0/-1)", "above_the_valence_band_eV": {"HSE06": 4.48, "DD-r²SCAN": 5.08, "r²SCAN": 3.85}, "growth_of_its_distance_from_the_valence_band_meV_per_GPa": {"HSE06": 10, "DD-r²SCAN": 10, "r²SCAN": 11}, "growth_of_its_distance_from_the_conduction_band_meV_per_GPa": {"HSE06": 3, "DD-r²SCAN": 4, "r²SCAN": 4}}], "agreement_of_the_methods": "Each of the defect's volumes and slopes has 3 methods. Of the 12 that aren't close to zero, they agree on every sign, and their range is a median 5% of the largest size. They agree on the order of the charges' volumes.", "series_in_HSE06": {"hydrostatic_pressure": {"volume_change_%": [-1.5, 0.0, 1.5], "pressure_GPa": [3.96, 0.0, -3.74], "band_gap_eV": [5.837, 5.784, 5.731], "charge_0": {"change_in_formation_energy_meV": [304, 0, -299], "mean_distance_from_Zr_to_its_4_nearest_N_Å": [1.99, 1.997, 2.004]}, "charge_-1": {"change_in_formation_energy_meV": [345, 0, -341], "mean_distance_from_Zr_to_its_4_nearest_N_Å": [2.04, 2.048, 2.056]}, "(0/-1)_above_the_valence_band_eV": [4.524, 4.483, 4.442]}, "biaxial_strain_on_(0 0 1)": {"strain_%": [-2.0, -1.0, 0.0, 1.0, 2.0], "stress_GPa": [-12.24, -6.02, 0.0, 5.8, 11.34], "volume_change_per_unit_strain": 1.59, "band_gap_eV": [5.433, 5.61, 5.784, 5.918, 5.763], "rise_of_the_valence_top_beyond_its_mean_slope_meV": [2, 1, 0, 1, 4], "charge_0": {"change_in_formation_energy_meV": [480, 249, 0, -264, -542], "mean_distance_from_Zr_to_its_4_nearest_N_Å": [1.985, 1.991, 1.997, 2.004, 2.011]}, "charge_-1": {"change_in_formation_energy_meV": [547, 276, 0, -280, -563], "mean_distance_from_Zr_to_its_4_nearest_N_Å": [2.032, 2.04, 2.048, 2.056, 2.064]}, "(0/-1)_above_the_valence_band_eV": [4.551, 4.511, 4.483, 4.468, 4.463]}, "uniaxial_stress_along_[1 0 0]_unless_another_is_named": {"strain_%": [-1.0, 0.0, 1.0], "stress_GPa": [-3.38, 0.0, 3.43], "volume_change_per_unit_strain": 0.46, "band_gap_eV": [5.732, 5.784, 5.831], "charge_0": {"direction": ["[1 0 0]", null, "[0 1 0]"], "change_in_formation_energy_meV": [43, 0, -133], "mean_distance_from_Zr_to_its_4_nearest_N_Å": [1.996, 1.997, 2.001]}, "charge_-1": {"direction": ["[1 0 0]", null, "[1 1 0]"], "change_in_formation_energy_meV": [28, 0, -167], "mean_distance_from_Zr_to_its_4_nearest_N_Å": [2.046, 2.048, 2.052]}, "(0/-1)_above_the_valence_band_eV": [4.468, 4.483, 4.449]}}, "run_times": ["HSE06 relaxation and search for lower states of the perfect supercell, in the DFT code (168 atoms): 25 s on one H200.", "HSE06 relaxation and search for lower states, in the DFT code, 2 runs (168 atoms): 21 to 26 s each on one H200.", "HSE06 relaxations and searches for lower states under strain of the perfect supercell, in the DFT code, 4 runs (168 atoms): 36 to 72 s each on one H200.", "HSE06 relaxations and searches for lower states under strain, in the DFT code, 2 runs (168 atoms): 124 to 144 s each on one H200.", "HSE06 relaxations and searches for lower states under strain of the perfect supercell, in the DFT code (168 atoms): 38 s on one H100.", "DD-r²SCAN relaxation and search for lower states of the perfect supercell, in the DFT code (168 atoms): 33 s on one H100.", "DD-r²SCAN relaxation and search for lower states, in the DFT code, 2 runs (168 atoms): 31 to 36 s each on one H200.", "r²SCAN relaxation and search for lower states of the perfect supercell, in the DFT code (168 atoms): 95 s on 8 vCPUs (AMD EPYC).", "r²SCAN relaxation and search for lower states, in the DFT code, 2 runs (168 atoms): 257 to 499 s each on 8 vCPUs (Intel Xeon)."]}